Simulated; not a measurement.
{"formula": "Y3HfNi8", "space_group": "R3m", "property": "Bader charges", "method": {"name": "r²SCAN, with Bader's analysis of the density", "program": "our DFT code", "known_error": "In our tests on over 100 crystals, our DFT code's and VASP's mean charges of an element differed by 0.01 e in the median, and by about 0.3 e at most, in perchlorates, where our DFT code's match a calculation with all the electrons."}, "notes": ["Sites are numbered by element in the order of the structure's list, and are given only where an element's atoms differ by 0.05 e or more.", "A Bader charge is not an oxidation state: in a salt it's usually smaller, and in an alloy it also counts how the atoms share the space.", "Our own script averages the atoms' charges, and gives any maximum of the density on a bond between two like atoms of a non-metal or metalloid to those atoms.", "Electrons between the atoms, as in an electride, count as an atom's unless the density has a maximum there.", "The values leave out spin–orbit coupling."], "values": {"mean_charges_e": {"Y": 1.48, "Hf": 1.39, "Ni": -0.73}, "charges_of_unlike_sites_e": {"Ni1": -0.67, "Ni2": -0.78, "Ni3": -0.74, "Ni4": -0.72}, "mean_basin_volumes_Å3": {"Y": 14.2, "Hf": 14.8, "Ni": 14.8}}, "structure": {"cell": {"a": 4.986, "c": 24.463}, "sites": [["Y", "3a", 0, 0, 0], ["Y", "3a", 0, 0, 0.1257], ["Y", "3a", 0, 0, 0.5007], ["Hf", "3a", 0, 0, 0.6247], ["Ni", "3a", 0, 0, 0.3126], ["Ni", "3a", 0, 0, 0.8125], ["Ni", "9b", 0.1656, 0.8344, 0.8985], ["Ni", "9b", 0.1688, 0.8312, 0.3937]], "relaxed_in": "r²SCAN", "starting_structure": "a guess, made by putting other elements into a known structure and scaling its cell"}, "ground_state": {"method": "r²SCAN", "program": "our DFT code", "energy_above_hull_meV_per_atom": 52, "magnetic_order": "none"}, "run_times": {"this_property": ["Our DFT code, r²SCAN single point with Bader charges (12 atoms, 500 k-points): 1.9 min on 4 vCPUs (Intel Xeon)."]}}